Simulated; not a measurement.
{"formula": "KGdAu2Sb2", "space_group": "P-3m1", "property": "magnetic ground state among collinear orders", "method": {"name": "r²SCAN+rVV10", "program": "dft", "known_error": "On compounds whose moments are Gd's in our tests, it told rightly whether a magnet has a net moment or is an antiferromagnet in 74 of 88, and gave a net moment to 14 of the 68 antiferromagnets. Its competing phases and elements may have used any of our builds. Put on one zero, their energies agreed within 0.13 meV per atom in nine of ten, but about one magnetic run in fifty ended in another state."}, "notes": ["The moments are spins alone, and a site's is that within a sphere whose radius is about 0.4 of its atom's shortest bond.", "The values with spin–orbit coupling rest on a further run, with no atom moved and the spins started along c. All the others leave it out.", "The polarisation is averaged over about 0.1 eV."], "caution": "Some of these results are doubtful; see the notes after them.", "structure": {"cell": {"a": 4.614, "c": 9.022}, "sites": [["K", "1a", 0, 0, 0], ["Gd", "1b", 0, 0, 0.5], ["Au", "2d", "1/3", "2/3", 0.3149], ["Sb", "2d", "1/3", "2/3", 0.7325]], "relaxed_in": "r²SCAN+rVV10", "starting_structure": "a guess, made by putting other elements into another crystal's structure, and relaxing or resizing it with learned potentials"}, "values": {"magnetic_order": "ferromagnetic", "kind_of_order_is_decided_in_this_method": true, "net_moment_μB_per_formula_unit": 7.11, "magnetisation_T": 0.5, "site_moments_μB": {"Gd": 7.08}, "spin_polarisation_at_fermi_level_percent": 48, "with_spin_orbit": {"sizes_of_spin_moments_μB": {"Gd": 7.05}, "net_spin_moment_μB_per_formula_unit": 7.07}, "without_it_on_the_same_k_points": {"sizes_of_spin_moments_μB": {"Gd": 7.08}, "net_spin_moment_μB_per_formula_unit": 7.1}, "list_of_orders": [{"order": "spins opposed in 2/3 of the Gd–Gd pairs at 4.61 Å and none at 9.05 Å", "energy_meV_per_magnetic_atom": -1.2}, {"order": "spins opposed in 2/3 of the Gd–Gd pairs at 4.61 Å and all at 9.05 Å", "energy_meV_per_magnetic_atom": -1.1}, {"order": "parallel spins", "energy_meV_per_magnetic_atom": 0}, {"order": "spins opposed in none of the Gd–Gd pairs at 4.61 Å and all at 9.05 Å", "energy_meV_per_magnetic_atom": 0.4}]}, "ground_state": {"method": "r²SCAN+rVV10", "program": "dft", "energy_above_hull_meV_per_atom": 0}, "notes_on_the_results": {"notes": ["By their coarse meshes of k-points, the list's energies can be several meV off.", "This is the lowest state found from four collinear starts. The list's distances and energies, per Gd, are from rougher runs with fewer k-points, on the structure relaxed from parallel spins. With the two compared states relaxed and with the full k-points, the best other state lies 6.2 meV per Gd higher.", "r²SCAN+rVV10 can choose the wrong magnetic order in a metal."]}}